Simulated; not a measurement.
{"series": "Core-level shifts of the host's atoms around a guest on a site of Ga next to Te on a site of As in zinc-blende GaAs", "what_changes": "the guest and the charge, and with them at times the shape or the kind of site", "about": "These values are gathered from the members' own records, and the series may have further members that aren't given here. A pair of members is compared in the methods that have both. The methods disagree on it if two put it in opposite orders, each by more than any stated margin, and it's otherwise too close to tell if one is within that margin. Signs are counted likewise. A percentage is null where the mean size is within the margin. Agreement between methods doesn't show that they're right.", "quantities": [{"quantity": "the As 3d shift of any As that is bonded to H, or else of the defect's own As, or else of the one whose bonds it changes most, or if our count of bonds finds none, of the one within 5.5 Å that has the largest initial-state shift, against its own site in the perfect crystal (or, if it's on none, the mean of the sites), in eV", "methods_and_checks": ["Each is a ΔSCF shift in VASP, with a whole core hole, on r²SCAN's structure in a cell of 216 sites, and is positive for a higher binding energy. A small v is a vacancy. This method missed its lab check: r²SCAN's shifts of hosts' atoms were a mean 56% off those measured for the same bonds at surfaces, at interfaces and in films, mostly too large at charged defects and too small at neutral ones, and its shifts of guests were 89% off. That of Si–H in silicon had the wrong sign, and no metal's line was checked. This PAW file for As freezes the shallow 3d shell that holds the hole, which can put its shifts off, above all beside O or F. With one k-point, atoms that should be alike beside a deep defect in silicon can differ in their places and shifts, and the most shifted of them is the one given. This host's narrow gap probably gives it the same error."], "members": [{"member": "B_Ga–Te_As(+1)", "note": "The As is on or near a site of its own, 2.1 Å from the nearest part of the defect, and has 1 B at 2.15 Å and 3 Ga at 2.49 to 2.50 Å.", "r²SCAN": 0.49, "HSE06": 0.5, "PBEsol": 0.45}, {"member": "Cu_Ga–Te_As(-1)", "note": "The As is on or near a site of its own, 2.3 Å from the nearest part of the defect, and has 1 Cu at 2.34 Å and 3 Ga at 2.42 Å.", "r²SCAN": -0.69, "HSE06": -0.72, "PBEsol": -0.62}, {"member": "Mg_Ga–Te_As(0)", "note": "The As is on or near a site of its own, 2.5 Å from the nearest part of the defect, and has 3 Ga at 2.42 to 2.43 Å and 1 Mg at 2.51 Å.", "r²SCAN": -0.44, "HSE06": -0.44, "PBEsol": -0.4}], "agreement": {"margin": 0.1, "all methods": {"on_each_member's_sign": {"agree": 3, "disagree": 0}, "on_each_pair's_order": {"agree": 3, "disagree": 0}}, "HSE06 against r²SCAN": {"on_each_member's_sign": {"agree": 3, "disagree": 0}, "on_each_pair's_order": {"agree": 3, "disagree": 0}, "mean_difference": -0.00667, "mean_absolute_difference_as_percent_of_the_mean_size": 2.5, "mean_absolute_difference_in_changes_between_members_as_percent_of_their_mean_size": 3.4}, "PBEsol against r²SCAN": {"on_each_member's_sign": {"agree": 3, "disagree": 0}, "on_each_pair's_order": {"agree": 3, "disagree": 0}, "mean_difference": 0.0233, "mean_absolute_difference_as_percent_of_the_mean_size": 9.3, "mean_absolute_difference_in_changes_between_members_as_percent_of_their_mean_size": 9.3}}}]}